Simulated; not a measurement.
{"series": "The size of an interstitial Ru in crystals with a gap, at the charge 0", "what_changes": "the host", "about": "These values are gathered from the members' own records, and the series may have further members that aren't given here. A pair of members is compared in the methods that have both. The methods disagree on it if two put it in opposite orders, each by more than any stated margin, and it's otherwise too close to tell if one is within that margin. Signs are counted likewise. A percentage is null where the mean size is within the margin. Agreement between methods doesn't show that they're right.", "quantities": [{"quantity": "the relaxation volume, in Å³", "methods_and_checks": ["Plane-wave PAW DFT, from supercells' stresses, with each method on its own lattice. Against measurements, and as a share of their mean size, HSE06 missed the volumes of 12 dopants in Si, Ge, GaAs and diamond by 20% on average, the pressure shifts of 16 levels in Si, Ge, GaAs and InP by 19%, and the traceless dipoles of 6 defects in Si and diamond by 26%, with every clear sign right. Most of those levels' shifts are largely the band's own. No other host was checked, and so no oxide or nitride."], "members": [{"member": "monoclinic HfO2", "HSE06": 10.0, "DD-r²SCAN": 11.6, "r²SCAN": 11.8}, {"member": "silicon", "HSE06": 2.7, "DD-r²SCAN": 2.5, "r²SCAN": 2.2}, {"member": "wurtzite GaN", "HSE06": 21.0, "DD-r²SCAN": 20.9, "r²SCAN": 21.5}, {"member": "zinc-blende GaAs", "HSE06": 8.7, "DD-r²SCAN": 9.6, "r²SCAN": 9.7}], "agreement": {"margin": 0.7, "all methods": {"on_each_member's_sign": {"agree": 4, "disagree": 0}, "on_each_pair's_order": {"agree": 6, "disagree": 0}}, "DD-r²SCAN against HSE06": {"on_each_member's_sign": {"agree": 4, "disagree": 0}, "on_each_pair's_order": {"agree": 6, "disagree": 0}, "mean_difference": 0.55, "mean_absolute_difference_as_percent_of_the_mean_size": 6.6, "mean_absolute_difference_in_changes_between_members_as_percent_of_their_mean_size": 11.4}, "r²SCAN against HSE06": {"on_each_member's_sign": {"agree": 4, "disagree": 0}, "on_each_pair's_order": {"agree": 6, "disagree": 0}, "mean_difference": 0.7, "mean_absolute_difference_as_percent_of_the_mean_size": 9.0, "mean_absolute_difference_in_changes_between_members_as_percent_of_their_mean_size": 13.2}}}]}